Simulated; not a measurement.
{"material": "P6₃/mmc Lu(10-11) on P4₂/mnm SnO₂(110)", "family": "metals on semiconductors and insulators", "design": {"substrate": "SnO2", "film": "Lu", "fit": 1}, "method": "One abrupt interface between two stoichiometric slabs in vacuum, at 0 K, with the film strained to the substrate. The bulk runs that line the slabs up are on that build too, but HSE06's edges are from an earlier one, and keep the places that they have there against the middle of r²SCAN+rVV10's gap. Indices are on the axes of each space group's standard setting. Each crystal was relaxed beforehand in r²SCAN+rVV10 in VASP. The learned potential PET-MAD ranked its faces and endings, and with D3 chose the arrangement, and but for magnetic metals and some other magnets set the film's thinning and inner displacements and each slab's far face, which DFT holds as they are. On earlier builds of our DFT code (PAW, 480 eV, dipole correction), r²SCAN+rVV10 first relaxed up to 6 Å on each side of the interface, and the same atoms of each slab alone, for up to three pairs of endings. The values are those of the pair with the highest work of separation less the cost of its two cuts, which is the potential's. Band edges are those of the unstrained bulk crystals in HSE06, plus any spin–orbit shift, lined up by the atoms' potentials in each slab's middle, and followed to the interface along any field there. The spin–orbit shifts of SnO₂ are from r²SCAN in VASP.", "check_against_measurements": {"summary": "The barriers were compared with published measurements on 249 pairs, whatever face was measured and with a pair's two barriers related by its measured gap, and were 0.45 eV off for electrons and 0.53 for holes (root mean square), with the largest misses on wide gaps. Their differences between two substrates under one metal beat predicting none, though for electrons only narrowly without the gaps of over 5 eV, but those between two metals on one substrate didn't: they were 0.44 eV off against 0.38, though 70% of those measured at 0.2 eV or more had the right sign. The works were compared with those of 62 pairs, mostly from liquid drops on ceramics or glass and then raised by 28% (the median by which the solid metals' calculated surface energies exceed their liquids' measured surface tensions), and were 0.76 J/m² too high on average, most of all on nitrides, SiC and diamond, and their differences were worse than predicting none (1.04 against 0.54 J/m²). The dipole is unchecked. Where two metals' barriers were calculated to differ by 0.65 eV or more, the measured difference was typically a third of that, so a ranking of metals is the calculation's, and may not hold in real contacts. The 25 electron barriers that were calculated at 0.6 eV or less, with 1.5 eV or more for holes, were 0.5 eV too low on average. About a fifth of the library was added after this comparison: most of its magnets, ordered alloys and semimetals, every crystal of over 24 atoms, and those with Pr, Nd or a noble gas. Eleven electron barriers with those metals, seven of them Cr's, were then 0.77 eV off, or 0.43 without Cr on BN, which was 2.2 eV too low. Three more were stopped unfinished.", "properties": {"electron barrier": {"bar": "missed, with an error in a change of substrate of 0.63 eV, against a bar of 0.40 and 1.31 for predicting no change", "least_change_taken_as_resolved": "0.65 eV"}, "hole barrier": {"bar": "missed, with an error in a change of substrate of 0.80 eV, against a bar of 0.40 and 1.71 for predicting no change", "least_change_taken_as_resolved": "0.8 eV"}}, "failed": {"a barrier's change between two metals on one substrate": "an error of 0.44 eV, against a bar of 0.40 and 0.38 for predicting no change", "work of separation": "an error in a change of 1.04 J/m², against a bar of 0.45 and 0.54 for predicting no change"}}, "known_limit": "Against measurements of liquid metals on crystals with a gap, this method's works of separation did worse than predicting no change. They are those of ideal, clean faces, and can be many times the measured ones, above all on diamond, SiC and nitrides.", "warnings": ["Nothing tests how far the two crystals would react in time, or whether this interface could be grown. Other faces, endings or oxygen contents can give very different values."], "caution": "Some of these results are doubtful; see the notes after them.", "substrate": {"formula": "SnO2", "space_group": "P4_2/mnm", "lattice_lengths_A": [4.752, 4.752, 3.205], "face": "(110)", "cells_in_the_ending": 1, "outer_planes_before_relaxing": "O, Sn₂O₂ at 1.3 Å, O at 2.6 Å", "on_the_relaxed_bare_face": "each element's outermost atom lies at a depth of 0.0 Å for O and 1.2 Å for Sn", "hse06_gap_eV": 2.85, "r2scan_rvv10_gap_without_spin_orbit_coupling_eV": 1.76, "spin_orbit_coupling_included": true, "bare_ionisation_energy_eV": 9.08, "bare_electron_affinity_eV": 6.23}, "film": {"formula": "Lu", "space_group": "P6_3/mmc", "lattice_lengths_A": [3.5, 3.5, 5.46], "face": "(10-11)", "cells_in_the_ending": 1, "outer_planes_before_relaxing": "Lu, Lu at 0.4 Å, Lu at 2.7 Å", "note": "The lattice lengths are the unstrained crystal's, and the bare levels the strained film's.", "bare_work_function_eV": 3.43}, "fit": "4 cells of Lu(10-11) on 4 of SnO₂(110), with [11-2-3] along [001], in 86.1 Å² and 184 atoms; the film is strained by +1.3% and −2.7% in the plane and +0.7% along its normal", "values": {"electron_barrier_eV": -0.78, "hole_barrier_eV": 3.63, "work_of_separation_J_per_m2": 4.67, "shortest_distance_across_A": 2.09, "interface_dipole_eV": -2.02}, "standard_errors": {"electron_barrier_eV": 0.78, "hole_barrier_eV": 0.78, "interface_dipole_eV": 0.78}, "definitions": {"electron_barrier_eV": "The substrate's conduction edge less the Fermi level.", "hole_barrier_eV": "The Fermi level less the substrate's valence edge.", "work_of_separation_J_per_m2": "The energy to part the interface into two relaxed slabs, with the film still strained.", "shortest_distance_across_A": "The shortest distance between an atom of the substrate and one of the film.", "interface_dipole_eV": "How far joining raises the film's levels against the substrate's, from where a common vacuum level puts them.", "standard_errors": "Rough allowances for tied endings, a field in a slab, charge in r²SCAN's bands or a semimetal's gap on the k-mesh. They aren't statistical, and leave out the method's own error."}, "search": ["the learned potential PET-MAD, with D3's dispersion, relaxed 32 placings, and has a work of separation of 4.24 J/m² for this one", "SnO₂ ends, before relaxing and in one cell of its face, in O, Sn₂O₂ at 1.3 Å, O at 2.6 Å", "Lu ends, before relaxing and in one cell of its face, in Lu, Lu at 0.4 Å, Lu at 2.7 Å"], "other_endings": [], "bonding": "shortest distance across 2.09 Å (Lu–O, the film's atom first); contacts within 1.17 times their covalent radii and 0.7 Å of both atoms' shortest: Lu–O 25.5 per nm² at 2.09–2.36 Å", "structure": {"cell_A": [[-6.41, 0.0, 0.0], [-3.205, -13.441, 0.0], [0.0, 0.0, 44.8]], "symbols": "O Sn Sn O O O O Sn Sn O O O O Sn Sn O O O O Sn Sn O O O O Sn Sn O O O O Sn Sn O O O O Sn Sn O O O O Sn Sn O O O O Sn Sn O O O O Sn Sn O O O O Sn Sn O O O O Sn Sn O O O O Sn Sn O O O O Sn Sn O O O O Sn Sn O O O O Sn Sn O O O O Sn Sn O O O O Sn Sn O O O O Sn Sn O O O O Sn Sn O O O O Sn Sn O O O O Sn Sn O O O O Sn Sn O O O O Sn Sn O O O Lu Lu Lu Lu Lu Lu Lu Lu Lu Lu Lu Lu Lu Lu Lu Lu Lu Lu Lu Lu Lu Lu Lu Lu Lu Lu Lu Lu Lu Lu Lu Lu Lu Lu Lu Lu Lu Lu Lu Lu", "substrate_atoms": 144, "positions_from_the_learned_potential_A": [[-3.21, -13.44, 6.68], [-6.41, -3.36, 8.11], [-4.81, -0.0, 7.84], [-4.81, -4.61, 7.85], [-4.81, -2.12, 7.85], [-6.41, -0.0, 9.29], [-6.41, -3.36, 10.1], [-6.41, -6.72, 11.34], [-4.81, -3.36, 11.42], [-4.81, -1.32, 11.38], [-4.81, -5.41, 11.38], [-6.41, -3.36, 12.68], [-6.41, -6.72, 13.43], [-6.41, -3.36, 14.74], [-4.81, -6.72, 14.74], [-4.81, -4.67, 14.74], [-4.81, -2.05, 14.74], [-6.41, -6.72, 16.04], [-6.41, -3.36, 16.79], [-6.41, -6.72, 18.1], [-4.81, -3.36, 18.1], [-4.81, -1.31, 18.1], [-4.81, -5.41, 18.1], [-6.41, -3.36, 19.4], [-6.41, -6.72, 20.15], [-6.44, -3.36, 21.4], [-4.8, -6.74, 21.48], [-4.81, -4.64, 21.7], [-4.81, -2.1, 21.61], [-6.37, -6.82, 22.87], [-6.62, -3.03, 23.53], [-6.39, -6.66, 24.96], [-4.81, -3.12, 24.25], [-4.78, -1.98, 25.88], [-4.82, -5.01, 24.84], [-6.7, -3.82, 26.64], [-6.41, -13.44, 6.68], [-3.21, -3.36, 8.11], [-1.6, -0.0, 7.84], [-1.6, -4.61, 7.85], [-1.6, -2.12, 7.85], [-3.2, -0.0, 9.29], [-3.21, -3.36, 10.1], [-3.2, -6.72, 11.34], [-1.6, -3.36, 11.42], [-1.6, -1.32, 11.38], [-1.6, -5.41, 11.38], [-3.2, -3.36, 12.68], [-3.2, -6.72, 13.43], [-3.2, -3.36, 14.74], [-1.6, -6.72, 14.74], [-1.6, -4.67, 14.74], [-1.6, -2.05, 14.74], [-3.2, -6.72, 16.04], [-3.2, -3.36, 16.79], [-3.2, -6.72, 18.1], [-1.6, -3.36, 18.1], [-1.6, -1.31, 18.1], [-1.6, -5.41, 18.1], [-3.2, -3.36, 19.4], [-3.2, -6.72, 20.15], [-3.17, -3.37, 21.4], [-8.01, -6.74, 21.51], [-1.6, -4.69, 21.54], [-1.61, -2.08, 21.3], [-3.23, -6.79, 22.87], [-3.0, -3.05, 23.52], [-3.17, -6.63, 24.97], [-1.62, -3.49, 25.0], [-1.6, -1.64, 25.84], [-1.57, -5.39, 24.47], [-3.0, -3.78, 26.64], [-6.41, -6.72, 6.68], [-6.41, -10.08, 8.11], [-4.81, -6.72, 7.84], [-4.81, -11.33, 7.85], [-4.81, -8.84, 7.85], [-6.41, -6.72, 9.29], [-6.41, -10.08, 10.1], [-3.2, -0.0, 11.34], [-4.81, -10.08, 11.42], [-4.81, -8.04, 11.38], [-4.81, -12.13, 11.38], [-6.41, -10.08, 12.68], [-3.2, 0.0, 13.43], [-6.41, -10.08, 14.74], [-1.6, 0.0, 14.74], [-4.81, -11.39, 14.74], [-4.81, -8.77, 14.74], [-3.2, 0.0, 16.04], [-6.41, -10.08, 16.79], [-3.2, 0.0, 18.1], [-4.81, -10.08, 18.1], [-4.81, -8.03, 18.1], [-4.81, -12.13, 18.1], [-6.41, -10.08, 19.4], [-3.2, 0.0, 20.15], [-6.44, -10.08, 21.39], [-1.6, -0.03, 21.4], [-4.82, -11.39, 21.58], [-4.82, -8.81, 21.53], [-3.16, -0.23, 22.74], [-6.57, -9.85, 23.48], [-6.44, -13.14, 24.73], [-4.84, -10.03, 24.37], [-4.73, -8.19, 25.07], [-4.77, -12.02, 24.31], [-5.07, -10.39, 26.48], [-3.21, -6.72, 6.68], [-3.21, -10.08, 8.11], [-8.01, -6.72, 7.84], [-8.01, -11.33, 7.85], [-8.01, -8.84, 7.85], [-3.2, -6.72, 9.29], [-3.21, -10.08, 10.1], [-6.41, -0.0, 11.34], [-8.01, -10.08, 11.42], [-8.01, -8.04, 11.38], [-8.01, -12.13, 11.38], [-3.2, -10.08, 12.68], [0.0, 0.0, 13.43], [-3.2, -10.08, 14.74], [-4.81, 0.0, 14.74], [-8.01, -11.39, 14.74], [-8.01, -8.77, 14.74], [0.0, 0.0, 16.04], [-3.2, -10.08, 16.79], [0.0, 0.0, 18.1], [-8.01, -10.08, 18.1], [-8.01, -8.03, 18.1], [-8.01, -12.13, 18.1], [-3.2, -10.08, 19.4], [0.0, 0.0, 20.15], [-3.2, -10.08, 21.39], [-4.8, -0.0, 21.45], [-8.02, -11.4, 21.38], [-8.02, -8.77, 21.39], [-6.44, -0.24, 22.72], [-3.1, -9.87, 23.46], [-9.54, -13.2, 24.7], [-8.06, -10.2, 24.88], [-8.02, -8.07, 25.31], [-8.0, -12.09, 23.94], [-2.6, -9.64, 27.83], [-7.02, -12.92, 38.12], [-0.6, -0.47, 37.7], [-4.78, -1.58, 35.63], [-1.59, -2.52, 35.18], [-0.13, -0.29, 33.0], [-3.36, -1.22, 32.57], [-1.2, -2.27, 30.46], [-8.28, -13.32, 29.94], [-3.19, -1.46, 27.29], [-6.39, -1.68, 27.28], [-3.01, -2.84, 38.12], [-6.21, -3.83, 37.7], [-3.98, -4.94, 35.63], [-7.2, -5.88, 35.18], [-5.74, -3.65, 33.0], [-2.55, -4.58, 32.57], [-6.59, -5.85, 30.44], [-4.45, -3.19, 30.09], [-1.71, -4.43, 28.15], [-4.85, -4.88, 27.09], [-2.21, -6.2, 38.12], [-5.41, -7.19, 37.7], [-3.18, -8.3, 35.63], [-6.4, -9.24, 35.18], [-4.94, -7.01, 33.0], [-8.16, -7.94, 32.57], [-5.9, -9.09, 30.43], [-3.48, -6.51, 30.07], [-7.83, -7.77, 27.64], [-4.6, -8.38, 27.34], [-7.82, -9.56, 38.12], [-4.61, -10.55, 37.7], [-8.79, -11.66, 35.63], [-5.6, -12.6, 35.18], [-4.14, -10.37, 33.0], [-7.36, -11.3, 32.57], [-5.07, -12.47, 30.23], [-2.74, -9.88, 30.0], [-6.81, -10.93, 27.73], [-3.55, -11.59, 27.38]], "relaxed_positions_A": [[-3.21, -13.44, 6.68], [-6.41, -3.36, 8.11], [-4.81, -0.0, 7.84], [-4.81, -4.61, 7.85], [-4.81, -2.12, 7.85], [-6.41, -0.0, 9.29], [-6.41, -3.36, 10.1], [-6.41, -6.72, 11.34], [-4.81, -3.36, 11.42], [-4.81, -1.32, 11.38], [-4.81, -5.41, 11.38], [-6.41, -3.36, 12.68], [-6.41, -6.72, 13.43], [-6.41, -3.36, 14.74], [-4.81, -6.72, 14.74], [-4.81, -4.67, 14.74], [-4.81, -2.05, 14.74], [-6.41, -6.72, 16.04], [-6.41, -3.36, 16.79], [-6.41, -6.72, 18.1], [-4.81, -3.36, 18.1], [-4.81, -1.31, 18.1], [-4.81, -5.41, 18.1], [-6.41, -3.36, 19.4], [-6.41, -6.72, 20.15], [-6.43, -3.36, 21.42], [-4.81, -6.72, 21.47], [-4.81, -4.66, 21.56], [-4.81, -2.08, 21.56], [-6.37, -6.76, 22.87], [-6.56, -3.11, 23.47], [-6.36, -6.52, 24.93], [-4.81, -2.73, 24.43], [-4.71, -2.55, 28.1], [-4.83, -4.78, 24.83], [-6.66, -3.66, 26.58], [-6.41, -13.44, 6.68], [-3.21, -3.36, 8.11], [-1.6, -0.0, 7.84], [-1.6, -4.61, 7.85], [-1.6, -2.12, 7.85], [-3.2, -0.0, 9.29], [-3.21, -3.36, 10.1], [-3.2, -6.72, 11.34], [-1.6, -3.36, 11.42], [-1.6, -1.32, 11.38], [-1.6, -5.41, 11.38], [-3.2, -3.36, 12.68], [-3.2, -6.72, 13.43], [-3.2, -3.36, 14.74], [-1.6, -6.72, 14.74], [-1.6, -4.67, 14.74], [-1.6, -2.05, 14.74], [-3.2, -6.72, 16.04], [-3.2, -3.36, 16.79], [-3.2, -6.72, 18.1], [-1.6, -3.36, 18.1], [-1.6, -1.31, 18.1], [-1.6, -5.41, 18.1], [-3.2, -3.36, 19.4], [-3.2, -6.72, 20.15], [-3.18, -3.36, 21.42], [-8.01, -6.72, 21.5], [-1.6, -4.68, 21.51], [-1.6, -2.07, 21.31], [-3.23, -6.76, 22.86], [-3.07, -3.12, 23.48], [-3.23, -6.53, 24.93], [-1.6, -3.38, 24.86], [-1.55, -1.56, 25.71], [-1.58, -5.33, 24.57], [-2.93, -3.64, 26.53], [-6.41, -6.72, 6.68], [-6.41, -10.08, 8.11], [-4.81, -6.72, 7.84], [-4.81, -11.33, 7.85], [-4.81, -8.84, 7.85], [-6.41, -6.72, 9.29], [-6.41, -10.08, 10.1], [-3.2, -0.0, 11.34], [-4.81, -10.08, 11.42], [-4.81, -8.04, 11.38], [-4.81, -12.13, 11.38], [-6.41, -10.08, 12.68], [-3.2, 0.0, 13.43], [-6.41, -10.08, 14.74], [-1.6, 0.0, 14.74], [-4.81, -11.39, 14.74], [-4.81, -8.77, 14.74], [-3.2, 0.0, 16.04], [-6.41, -10.08, 16.79], [-3.2, 0.0, 18.1], [-4.81, -10.08, 18.1], [-4.81, -8.03, 18.1], [-4.81, -12.13, 18.1], [-6.41, -10.08, 19.4], [-3.2, 0.0, 20.15], [-6.44, -10.07, 21.42], [-1.6, -0.03, 21.43], [-4.82, -11.38, 21.58], [-4.82, -8.79, 21.52], [-3.17, -0.19, 22.77], [-6.56, -9.86, 23.53], [-6.44, -13.22, 24.81], [-4.83, -10.07, 24.42], [-4.78, -8.2, 25.05], [-4.78, -12.06, 24.38], [-5.1, -10.35, 26.52], [-3.21, -6.72, 6.68], [-3.21, -10.08, 8.11], [-8.01, -6.72, 7.84], [-8.01, -11.33, 7.85], [-8.01, -8.84, 7.85], [-3.2, -6.72, 9.29], [-3.21, -10.08, 10.1], [-6.41, -0.0, 11.34], [-8.01, -10.08, 11.42], [-8.01, -8.04, 11.38], [-8.01, -12.13, 11.38], [-3.2, -10.08, 12.68], [0.0, 0.0, 13.43], [-3.2, -10.08, 14.74], [-4.81, 0.0, 14.74], [-8.01, -11.39, 14.74], [-8.01, -8.77, 14.74], [0.0, 0.0, 16.04], [-3.2, -10.08, 16.79], [0.0, 0.0, 18.1], [-8.01, -10.08, 18.1], [-8.01, -8.03, 18.1], [-8.01, -12.13, 18.1], [-3.2, -10.08, 19.4], [0.0, 0.0, 20.15], [-3.2, -10.07, 21.4], [-4.8, -0.0, 21.45], [-8.02, -11.39, 21.42], [-8.02, -8.76, 21.41], [-6.43, -0.18, 22.76], [-3.11, -9.88, 23.47], [-9.53, -13.22, 24.76], [-8.08, -10.1, 24.93], [-8.0, -7.95, 25.31], [-7.97, -12.04, 24.14], [-3.02, -9.23, 28.0], [-6.93, -12.95, 38.24], [-0.52, -0.5, 37.82], [-4.7, -1.61, 35.75], [-1.51, -2.55, 35.3], [-0.05, -0.33, 33.11], [-3.27, -1.25, 32.69], [-1.22, -2.35, 30.54], [-8.18, -13.28, 30.07], [-3.05, -1.44, 27.38], [-6.36, -1.55, 27.25], [-2.93, -2.87, 38.24], [-6.13, -3.86, 37.82], [-3.9, -4.97, 35.75], [-7.12, -5.91, 35.3], [-5.66, -3.69, 33.11], [-2.47, -4.61, 32.69], [-6.62, -5.95, 30.44], [-4.44, -3.26, 30.06], [-1.64, -4.45, 28.0], [-4.8, -4.62, 26.98], [-2.13, -6.23, 38.24], [-5.33, -7.22, 37.82], [-3.1, -8.33, 35.75], [-6.31, -9.27, 35.3], [-4.86, -7.05, 33.11], [-8.08, -7.97, 32.69], [-5.99, -9.21, 30.47], [-3.47, -6.54, 30.14], [-7.93, -7.85, 27.54], [-4.77, -8.31, 27.25], [-7.74, -9.59, 38.24], [-4.53, -10.58, 37.82], [-8.71, -11.69, 35.75], [-5.51, -12.63, 35.3], [-4.06, -10.41, 33.11], [-7.28, -11.33, 32.69], [-4.92, -12.56, 30.25], [-2.74, -9.91, 30.07], [-6.61, -11.27, 27.79], [-3.44, -11.4, 27.41]], "largest_force_eV_per_A": 0.07}, "notes_on_the_results": {"warnings": ["The Fermi level has reached r²SCAN's own conduction band, whose carriers hold it back, so the barriers are less sure. The edges are read just behind the relaxed atoms.", "A negative barrier's size isn't reliable, since the edges were corrected after the charge had settled, and the k-mesh misses the band's extremum. It means that there is little or no barrier, and that the other is about the gap.", "The joined cell has rearranged, moving an atom of O in SnO₂ by 3.5 Å, and another search could end elsewhere.", "The crystals have begun to react or mix, and the values include that. These atoms have lost at least half of their shortest bonds to their own crystal, and are bonded to the other: 1 Sn of SnO₂ (from O to Lu) and 5 O of SnO₂ (from Sn to Lu).", "The 4f electrons of Lu are held in the core, as for a trivalent atom. The earlier builds, which ran the first relaxations and any first HSE06 run, had pslibrary's PAW files with an added f projector that was set by agreement with VASP."]}, "run_times": ["structure search with the learned potential PET-MAD and D3 (184 atoms): 506 s on 16 vCPUs (Intel Xeon).", "r²SCAN+rVV10 potentials and edges of a bulk crystal in our DFT code (6 atoms): 6 s on 16 vCPUs (Intel Xeon).", "HSE06 band edges of a bulk crystal in our DFT code (6 atoms): 5 s on 16 vCPUs (AMD EPYC).", "r²SCAN+rVV10 relaxation of a slab in our DFT code, 3 runs (40 to 184 atoms): 172 to 6,012 s each on 16 vCPUs (AMD EPYC).", "r²SCAN+rVV10 single point of a slab in our DFT code (184 atoms): 933 s on 60 vCPUs (AMD EPYC).", "r²SCAN+rVV10 relaxation of a slab in our DFT code (144 atoms): 143 s on 16 vCPUs (AMD EPYC).", "r²SCAN+rVV10 single point of a slab in our DFT code (144 atoms): 247 s on 16 vCPUs (AMD EPYC).", "r²SCAN+rVV10 single point of a slab in our DFT code (40 atoms): 269 s on 16 vCPUs (AMD EPYC).", "r²SCAN+rVV10 single point of a slab in our DFT code, 2 runs (144 to 184 atoms): 218 to 274 s each on 32 vCPUs (AMD EPYC, Intel Xeon).", "r²SCAN+rVV10 single point of a slab in our DFT code (40 atoms): 275 s on 8 vCPUs (Intel Xeon).", "potentials and band edges of a bulk crystal in our DFT code, in r²SCAN+rVV10 (6 atoms): 7 s on 16 vCPUs (AMD EPYC).", "HSE06 band edges of SnO₂, at listed points and over the zone, in our DFT code (6 atoms): 7 s on 16 vCPUs (AMD EPYC)."]}